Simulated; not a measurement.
{"formula": "YMnGa6", "space_group": "P4/mmm", "property": "magnetic ground state among collinear orders", "method": {"name": "r²SCAN", "program": "dft", "known_error": "On metals of V to Ni other than oxides and halides in our tests, it told rightly whether a magnet has a net moment or is an antiferromagnet in 82 of 96, made strong magnets' net moments 14% too large on average, and gave moments to 13 of 22 that have no magnetic order. Its competing phases and elements may have used any of our builds. Put on one zero, their energies agreed within 0.13 meV per atom in nine of ten, but about one magnetic run in fifty ended in another state."}, "notes": ["The moments are spins alone, and a site's is that within a sphere whose radius is about 0.4 of its atom's shortest bond.", "A label such as Ga2 counts that element's sites, in the structure's order.", "Plain r²SCAN's moments in the antiferromagnetic metals that we tested were about right where the measured ones are large, but 1 to 2 μB too high where those are about 2 μB or less. Plain r²SCAN also gives moments, small or large, to many metals that have no magnetic order."], "caution": "Some of these results are doubtful; see the notes after them.", "values": {"magnetic_order": "antiferromagnetic", "kind_of_order_is_decided_in_this_method": true, "net_moment_μB_per_formula_unit": 0.0, "site_moments_μB": {"Y": [0.06, -0.06, 0.0], "Mn": [3.2, -3.2], "Ga2": [0.05, -0.05]}, "list_of_orders": [{"order": "the ground state's order (spins opposed in none of the Mn–Mn pairs at 4.03 Å and half at 8.88 Å)", "energy_meV_per_magnetic_atom": -10.0}, {"order": "spins opposed in none of the Mn–Mn pairs at 4.03 Å and all at 8.88 Å", "energy_meV_per_magnetic_atom": -7.8}, {"order": "parallel spins", "energy_meV_per_magnetic_atom": 0}, {"order": "spins opposed in 1/4 of the Mn–Mn pairs at 4.03 Å and all at 8.88 Å", "energy_meV_per_magnetic_atom": 42}, {"order": "spins opposed in all of the Mn–Mn pairs at 4.03 Å and all at 8.88 Å", "energy_meV_per_magnetic_atom": 98}]}, "structure": {"cell": {"a": 4.028, "c": 8.9}, "sites": [["Y", "1a", 0, 0, 0], ["Mn", "1b", 0, 0, 0.5], ["Ga", "2h", 0.5, 0.5, 0.136], ["Ga", "4i", 0, 0.5, 0.3183]], "relaxed_in": "r²SCAN", "starting_structure": "a guess, made by putting other elements into a known structure and scaling its cell"}, "ground_state": {"method": "r²SCAN", "program": "dft", "energy_above_hull_meV_per_atom": 57}, "notes_on_the_results": {"notes": ["By their coarse meshes of k-points, the list's energies can be several meV off.", "Spins are parallel out to 8.06 Å, and opposed in half of the Mn–Mn pairs at 8.90 Å and in none at 9.01 Å. The spins form (001) layers 8.9 Å apart, two up and two down.", "This is the lowest state found from 12 collinear starts. The list's distances and energies, per Mn, are from rougher runs with fewer k-points, on the structure relaxed from parallel spins. With the two compared states relaxed and with the full k-points, this state lies 6.8 meV per Mn below parallel spins. The list leaves out further states, from +57 up."]}}